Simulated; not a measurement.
{"property": "nucleation of a metal on a surface: a small cluster, flat against heaped", "metal": "Ni", "atoms": 4, "substrate": "bare monoclinic HfO₂(-111)", "series": ["Ni clusters on bare monoclinic HfO₂(-111), by the number of atoms", "Clusters of 4 atoms on bare monoclinic HfO₂(-111), by the metal", "Clusters of 4 Ni atoms, by the substrate"], "slab": "The slab was cut from the bulk crystal, with 3 trilayers, of which the lowest is held. Its back is bare and relaxed. Its cell has 108 atoms.", "method": "Plane-wave PAW DFT, with a dipole correction, a 2×2 k-mesh and 0.03 eV of Gaussian smearing, from which the energies are extrapolated to none. r²SCAN+rVV10 (cutoff 570 eV) chose the structures. PBEsol (510 eV) and rev-vdW-DF2 (510 eV) relaxed those again wherever they give a value, with no wider search. All are on r²SCAN+rVV10's lattice. HSE06+D3(BJ) (510 eV) gives single points on r²SCAN+rVV10's structures. In the DFT code each final energy had a search for lower electronic states with collinear spins, which doesn't try every magnetic order. There is no spin–orbit, zero-point or thermal term, and no vibrations were calculated. The free atom is in each method's lowest state, which needn't be the real atom's.", "search": "The learned potentials PET-MAD-S v1.6.0 and PET-OMat-S v1.0.0 (with D3) and a third one relaxed 450 random, grown and altered starts, and any that split or came within 4.3 Å of its periodic image was dropped. r²SCAN+rVV10 at 450 eV on a 1×1 k-mesh shifted off Γ began to relax 22 of their low structures, and went on with 9, of which 4 had the full settings. A potential also chose some of the relaxations' steps, but every structure here ends on DFT's own forces (at most 0.06 eV/Å, or 0.08 in the other relaxed methods).", "definitions": "A cluster is heaped if an atom sits on top of others, or stands over 1.2 Å above one and clearly further from the slab, so an upright one counts. Any other is called flat, and can be tilted, puckered or even three-dimensional. Either may be a saddle. One under which a bond of the slab has parted counts apart, as reacted. Reactions, alloying and defects weren't searched for. But for their difference, the energies are of the lower of flat and heaped, and a positive binding is a gain.", "known_errors": "This method missed our own marks against measurements. In r²SCAN+rVV10, dimers' binding on metals had a median error of 47% (0.09 eV; always guessing the measured median gives 34%), too strong in 6 of 14, with the right sign in 10 of 11 changes over 0.1 eV. Lone atoms' binding, nearly all on metals, had a median error of 26% (0.53 eV; always guessing the measured median gives 15%), too strong in 21 of 26, with the right sign in 48 of 62 changes over 0.1 eV. Whether the flat cluster of six is the lower gave the observed wetting in 50 of 59 pairs, and wrongly said 'wets' in 9 and 'does not wet' in 0, while guessing that metals alone are wetted gets 50. No nitride, silica or passivated face was among these. A search of twice the effort from another seed, on 25 random pairs of this sort, ended over 0.1 eV lower for 8 of 129 structures and as much higher for 1 (by at most 1.2 eV, or 11% of that one's binding against free atoms). It found 6 forms that the first hadn't, and missed 3. With a denser mesh (and a metal one layer thicker) or a wider sheet, the binding per atom of 12 clusters of four against free atoms moved by at most 0.09 eV (2%). Heaped less flat moved by at most 0.11 eV (10% of its mean size), but for one case whose new search missed the lowest heap, by 2.0 eV.", "doubts": ["Some of these results are doubtful; see the notes after them."], "energies_eV": {"heaped less flat, for the whole cluster (positive if flat is lower)": {"r²SCAN+rVV10": -0.06, "PBEsol": -0.28, "rev-vdW-DF2": -0.38, "HSE06+D3(BJ)": 0.41}, "binding per atom, against lone adatoms": {"r²SCAN+rVV10": 1.01, "PBEsol": 1.34, "rev-vdW-DF2": 1.31, "HSE06+D3(BJ)": 0.79}, "binding of the last atom, against a lone adatom": {"r²SCAN+rVV10": 1.38, "PBEsol": 2.02, "rev-vdW-DF2": 2.01}, "energy per atom over the bulk metal": {"r²SCAN+rVV10": 1.66, "PBEsol": 1.72, "rev-vdW-DF2": 1.58}, "binding per atom, against free atoms": {"r²SCAN+rVV10": 3.19, "PBEsol": 3.74, "rev-vdW-DF2": 3.3, "HSE06+D3(BJ)": 2.59}, "binding against two clusters, of 2 and 2 atoms": {"r²SCAN+rVV10": 1.1, "PBEsol": 1.89, "rev-vdW-DF2": 1.79, "HSE06+D3(BJ)": 0.68}}, "agreement_on_the_sign": {"heaped less flat, for the whole cluster (positive if flat is lower)": "the methods disagree", "binding per atom, against lone adatoms": "all 4 methods agree"}, "structures_in_r²SCAN+rVV10": {"surface_cell_ang": [[11.87, 0.0], [-4.94, 11.03]], "flat": {"shape": "planar", "raised_atoms": 0, "distances_between_neighbours_ang": [2.26, 2.37, 2.4, 2.42, 2.51], "each_atom's_nearest_in_the_slab_ang": ["O 1.97", "O 1.99", "O 1.88", "O 1.99, O 2.10"], "heights_over_the_clean_slab's_highest_atom_but_H_ang": [0.94, 0.57, 0.98, 0.57], "largest_move_of_a_slab_atom_but_H_ang": 0.36, "bader_charge_e": 0.34, "atoms'_Hirshfeld_moments_muB": [0.9, -0.9, 0.9, -0.9], "moment_of_the_cell_muB": 0.0, "highest_filled_and_lowest_empty_level_on_the_mesh_from_the_vacuum_eV": [-4.45, -3.45], "binding_within_the_cluster_lifted_off_and_frozen_eV": 6.97, "binding_of_that_frozen_cluster_to_the_slab_eV": 5.71, "distance_to_its_periodic_image_ang": 9.0, "atoms_from_its_middle_ang": ["Ni 1.00 -0.67 0.18", "Ni -0.94 0.73 -0.19", "Ni 1.23 1.58 0.22", "Ni -1.28 -1.64 -0.20"], "nearest_slab_atoms_ang": ["O 1.94 2.76 -1.07", "O 2.06 -1.35 -1.33", "O -1.97 -1.42 -2.05", "O -1.20 1.00 -2.15", "O -1.59 -3.65 -0.72", "Hf 0.06 -0.78 -2.19", "O -1.06 3.31 -0.74", "Hf 3.13 0.64 -1.56", "Hf -3.19 0.39 -1.91", "Hf -3.26 -3.04 -1.72", "Hf 0.11 2.64 -2.22", "O 1.30 0.80 -2.88", "O -4.33 -1.20 -1.22", "O 0.46 -2.80 -2.72"]}, "heaped": {"shape": "three-dimensional", "raised_atoms": 1, "distances_between_neighbours_ang": [2.22, 2.27, 2.3, 2.46, 2.54, 2.79], "each_atom's_nearest_in_the_slab_ang": ["O 2.00, O 2.15", "O 1.99, O 2.05", "O 1.91", "Hf 3.85"], "heights_over_the_clean_slab's_highest_atom_but_H_ang": [0.47, 0.64, 0.85, 2.3], "largest_move_of_a_slab_atom_but_H_ang": 0.38, "bader_charge_e": 0.3, "atoms'_Hirshfeld_moments_muB": [0.7, 0.8, 0.0, 0.7], "moment_of_the_cell_muB": 2.0, "highest_filled_and_lowest_empty_level_on_the_mesh_from_the_vacuum_eV": [-3.9, -3.11], "binding_within_the_cluster_lifted_off_and_frozen_eV": 7.04, "binding_of_that_frozen_cluster_to_the_slab_eV": 5.71, "distance_to_its_periodic_image_ang": 9.7, "atoms_from_its_middle_ang": ["Ni -0.42 1.43 -0.59", "Ni -0.77 -1.33 -0.43", "Ni 1.44 -0.27 -0.22", "Ni -0.25 0.17 1.24"], "nearest_slab_atoms_ang": ["O 2.57 -0.91 -1.60", "O -1.46 -1.00 -2.26", "O -0.68 1.38 -2.57", "O -1.06 -3.27 -1.02", "O -0.55 3.52 -1.05", "Hf 0.54 -0.41 -2.49", "Hf 0.69 2.99 -2.58", "Hf -2.67 0.78 -2.22", "Hf -2.76 -2.65 -2.00", "Hf 3.59 1.07 -1.90", "O 0.98 -2.42 -3.00", "O -3.84 -0.80 -1.52", "O -3.23 2.86 -1.61", "O 1.80 1.14 -3.22"]}}, "states_in_HSE06+D3(BJ)": {"flat": {"moment_of_the_cell_muB": 0.0, "highest_filled_and_lowest_empty_level_on_the_mesh_from_the_vacuum_eV": [-4.47, -2.5]}, "heaped": {"moment_of_the_cell_muB": 2.0, "highest_filled_and_lowest_empty_level_on_the_mesh_from_the_vacuum_eV": [-4.0, -2.55]}, "clean slab": {"band_edges_from_the_vacuum_on_a_2x2_mesh_through_Gamma_eV": [-7.52, -1.91]}, "D3's_part_of_heaped_less_flat_which_can_jump_with_coordination_eV": 0.06}, "lone_adatom": {"binding_against_the_free_atom_eV": {"r²SCAN+rVV10": 2.17, "PBEsol": 2.4, "rev-vdW-DF2": 1.99, "HSE06+D3(BJ)": 1.81}, "in_r²SCAN+rVV10": {"each_atom's_nearest_in_the_slab_ang": ["O 1.93, O 2.07"], "heights_over_the_clean_slab's_highest_atom_but_H_ang": [0.66], "largest_move_of_a_slab_atom_but_H_ang": 0.18, "bader_charge_e": 0.13, "atoms'_Hirshfeld_moments_muB": [1.6], "moment_of_the_cell_muB": 2.0, "highest_filled_and_lowest_empty_level_on_the_mesh_from_the_vacuum_eV": [-4.44, -2.92]}}, "free_atom's_unpaired_electrons": {"r²SCAN+rVV10": 2.0, "PBEsol": 2.0, "rev-vdW-DF2": 2.0, "HSE06+D3(BJ)": 2.0}, "bulk_metal_cohesive_energy_eV": {"r²SCAN+rVV10": 4.85, "PBEsol": 5.46, "rev-vdW-DF2": 4.88}, "clean_slab_in_r²SCAN+rVV10": {"band_edges_from_the_vacuum_on_a_2x2_mesh_through_Gamma_eV": [-6.84, -2.35]}, "other_runs": "Those of the lone adatom, the clean slab and the other references are in this pair's record of two atoms, and each smaller cluster's in its own.", "notes_on_the_results": {"doubts": ["With 1 Ni a reacted structure lies lower in r²SCAN+rVV10, so the intact ones that the energies use are only metastable.", "The program questioned the state or energy of the free atom in rev-vdW-DF2 (unconfirmed_state)."]}, "run_times": ["relaxations with a learned potential, and not DFT, 5 runs (112 atoms): 2 to 25 s each on one shared H100.", "search for a cluster's structures on the learned potential PET-MAD-S v1.6.0 (112 atoms): 471 s on 8 vCPUs (AMD EPYC).", "search for a cluster's structures on the learned potential PET-OMat-S v1.0.0 (112 atoms): 343 s on 8 vCPUs (AMD EPYC).", "r²SCAN+rVV10 points of a first look at a cluster, in the DFT code, 11 runs (112 atoms): 184 to 527 s each on 8 vCPUs (AMD EPYC, Intel Xeon).", "r²SCAN+rVV10 points of a first look at a cluster (first steps chosen on PET-OMat-S v1.0.0, corrected to them), in the DFT code, 7 runs (112 atoms): 272 to 628 s each on 8 vCPUs (AMD EPYC, Intel Xeon).", "r²SCAN+rVV10 points of a first look at a cluster (first steps chosen on PET-MAD-S v1.6.0, corrected to them), in the DFT code, 4 runs (112 atoms): 268 to 505 s each on 8 vCPUs (AMD EPYC, Intel Xeon).", "r²SCAN+rVV10 points that relax a cluster (first steps chosen on PET-MAD-S v1.6.0, corrected to them), in the DFT code, 2 runs (112 atoms): 226 to 356 s each on 8 vCPUs (AMD EPYC).", "r²SCAN+rVV10 points that relax a cluster, in the DFT code, 5 runs (112 atoms): 230 to 537 s each on 8 vCPUs (AMD EPYC, Intel Xeon).", "r²SCAN+rVV10 points that relax a cluster (first steps chosen on PET-OMat-S v1.0.0, corrected to them), in the DFT code, 2 runs (112 atoms): 287 to 505 s each on 8 vCPUs (AMD EPYC).", "r²SCAN+rVV10 points that relax a cluster, with the search for lower states (first steps chosen on PET-MAD-S v1.6.0, corrected to them), in the DFT code (112 atoms): 5,623 s on 16 vCPUs (Intel Xeon).", "r²SCAN+rVV10 points that relax a cluster, with the search for lower states, in the DFT code, 3 runs (112 atoms): 3,430 to 6,749 s each on 16 vCPUs (Intel Xeon).", "PBEsol points that relax a cluster, with the search for lower states (first steps chosen on PET-MAD-S v1.6.0, corrected to them), in the DFT code (112 atoms): 4,006 s on 16 vCPUs (Intel Xeon).", "rev-vdW-DF2 points that relax a cluster, with the search for lower states (first steps chosen on PET-MAD-S v1.6.0, corrected to them), in the DFT code (112 atoms): 1,457 s on 16 vCPUs (AMD EPYC).", "HSE06+D3(BJ) single point, with no result as it ran out of memory, 2 runs: 11,318 to 15,796 s each on 32 vCPUs (Intel Xeon).", "HSE06+D3(BJ) single point of a cluster on its slab, with the search for lower states, in the DFT code, 2 runs (112 atoms): 14,016 to 23,444 s each on 60 vCPUs (Intel Xeon).", "r²SCAN+rVV10 single points of a cluster lifted off its slab, with the search for lower states, in the DFT code, 2 runs (4 atoms): 698 to 1,259 s each on 8 vCPUs (AMD EPYC, Intel Xeon).", "PBEsol points that relax a cluster, with the search for lower states, in the DFT code (112 atoms): 1,378 s on 16 vCPUs (AMD EPYC).", "rev-vdW-DF2 points that relax a cluster, with the search for lower states, in the DFT code (112 atoms): 2,212 s on 16 vCPUs (Intel Xeon 6975P-C)."]}